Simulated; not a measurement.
{"series": "Clusters of 2 atoms on bare wurtzite ZnO(10-10)", "what_changes": "the metal", "about": "These values are gathered from the members' own records, and the series may have further members that aren't given here. A pair of members is compared in the methods that have both. The methods disagree on it if two put it in opposite orders, each by more than any stated margin, and it's otherwise too close to tell if one is within that margin. Signs are counted likewise. A percentage is null where the mean size is within the margin. Agreement between methods doesn't show that they're right.", "quantities": [{"quantity": "binding per atom, against lone adatoms, in eV", "methods_and_checks": ["Slab DFT in our DFT code, on the lowest flat and heaped clusters that a search with learned potentials and DFT found. Each semilocal method relaxed those, and any hybrid's or VASP's values are single points. A positive binding is a gain. One that breaks or much stretches a bond of the slab counts as reacted, and is used only where no other was found, or where most clusters react. A cluster is heaped if an atom sits on top of others, or stands over 1.2 Å above one and clearly further from the slab, so an upright one counts. Any other is called flat, and can be tilted, puckered or even three-dimensional. Either may be a saddle. This method missed our own marks against measurements. In r²SCAN+rVV10, dimers' binding on metals had a median error of 47% (0.09 eV; always guessing the measured median gives 34%), too strong in 6 of 14, with the right sign in 10 of 11 changes over 0.1 eV. Lone atoms' binding, nearly all on metals, had a median error of 26% (0.53 eV; always guessing the measured median gives 15%), too strong in 21 of 26, with the right sign in 48 of 62 changes over 0.1 eV. Whether the flat cluster of six is the lower gave the observed wetting in 50 of 59 pairs, and wrongly said 'wets' in 9 and 'does not wet' in 0, while guessing that metals alone are wetted gets 50. No nitride, silica or passivated face was among these. The search can miss a form's lowest cluster, and the slab, its mesh or a sheet's cell can be too small. A search of twice the effort from another seed, on 25 random pairs whose surface mostly stays intact, ended over 0.1 eV lower for 8 of 129 structures and as much higher for 1 (by at most 1.2 eV, or 11% of that one's binding against free atoms). It found 6 forms that the first hadn't, and missed 3. With a denser mesh (and a metal one layer thicker) or a wider sheet, the binding per atom of 12 clusters of four against free atoms moved by at most 0.09 eV (2%). Heaped less flat moved by at most 0.11 eV (10% of its mean size), but for one case whose new search missed the lowest heap, by 2.0 eV."], "members": [{"member": "Ag", "r²SCAN+rVV10": 0.77, "PBEsol": 0.82, "rev-vdW-DF2": 0.72, "HSE06+D3(BJ)": 0.77}, {"member": "Au", "r²SCAN+rVV10": 0.88, "PBEsol": 0.99, "rev-vdW-DF2": 0.88, "HSE06+D3(BJ)": 0.91}, {"member": "Bi", "r²SCAN+rVV10": 0.64, "PBEsol": 0.84, "rev-vdW-DF2": 0.73, "HSE06+D3(BJ)": 0.69}, {"member": "Co", "note": "In PBEsol and rev-vdW-DF2 its lone adatom is another, from a wider search. Its own record lists doubts.", "r²SCAN+rVV10": 0.43, "PBEsol": 0.41, "rev-vdW-DF2": 0.53, "HSE06+D3(BJ)": 0.04}, {"member": "Cu", "r²SCAN+rVV10": 0.56, "PBEsol": 0.66, "rev-vdW-DF2": 0.59, "HSE06+D3(BJ)": 0.58}, {"member": "Fe", "note": "A reacted structure lies 0.6 eV lower in r²SCAN+rVV10. In PBEsol and rev-vdW-DF2 its lone adatom is another, from a wider search. Its own record lists doubts.", "r²SCAN+rVV10": 0.27, "PBEsol": 0.24, "rev-vdW-DF2": 0.22, "HSE06+D3(BJ)": 0.04}, {"member": "In", "note": "Its own record lists doubts.", "r²SCAN+rVV10": -0.1, "PBEsol": -0.25, "rev-vdW-DF2": -0.29, "HSE06+D3(BJ)": 0.1}, {"member": "Ir", "note": "A reacted structure lies 1.2 eV lower in r²SCAN+rVV10. Its own record lists doubts.", "r²SCAN+rVV10": 1.31, "PBEsol": 1.42, "rev-vdW-DF2": 1.3, "HSE06+D3(BJ)": 1.16}, {"member": "Mg", "note": "Its own record lists doubts.", "r²SCAN+rVV10": 0.09, "PBEsol": 0.13, "rev-vdW-DF2": 0.01, "HSE06+D3(BJ)": 0.02}, {"member": "Mn", "note": "Its own record lists doubts.", "r²SCAN+rVV10": 0.25, "PBEsol": 0.29, "rev-vdW-DF2": 0.17, "HSE06+D3(BJ)": 0.16}, {"member": "Nb", "note": "A reacted structure lies 3.0 eV lower in r²SCAN+rVV10. Its own record lists doubts.", "r²SCAN+rVV10": 1.08, "HSE06+D3(BJ)": 0.99}, {"member": "Ni", "note": "Its own record lists doubts.", "r²SCAN+rVV10": 0.52, "PBEsol": 0.5, "rev-vdW-DF2": 0.54, "HSE06+D3(BJ)": 0.54}, {"member": "Pd", "note": "Its own record lists doubts.", "r²SCAN+rVV10": 0.35, "PBEsol": 0.32, "rev-vdW-DF2": 0.25, "HSE06+D3(BJ)": 0.24}, {"member": "Pt", "note": "Its own record lists doubts.", "r²SCAN+rVV10": 0.62, "PBEsol": 0.61, "rev-vdW-DF2": 0.52, "HSE06+D3(BJ)": 0.5}, {"member": "Re", "note": "A reacted structure lies 2.6 eV lower in r²SCAN+rVV10. Its own record lists doubts.", "r²SCAN+rVV10": 1.75, "rev-vdW-DF2": 2.28, "HSE06+D3(BJ)": 1.51}, {"member": "Rh", "note": "Its own record lists doubts.", "r²SCAN+rVV10": 0.82, "PBEsol": 0.89, "rev-vdW-DF2": 0.84, "HSE06+D3(BJ)": 0.63}, {"member": "Ru", "note": "A reacted structure lies 0.6 eV lower in r²SCAN+rVV10. In PBEsol its lone adatom is another, from a wider search. Its own record lists doubts.", "r²SCAN+rVV10": 1.08, "PBEsol": 1.57, "rev-vdW-DF2": 1.48, "HSE06+D3(BJ)": 0.92}, {"member": "Sb", "r²SCAN+rVV10": 0.78, "PBEsol": 0.94, "rev-vdW-DF2": 0.82, "HSE06+D3(BJ)": 0.82}, {"member": "Sn", "note": "Its own record lists doubts.", "r²SCAN+rVV10": 0.52, "PBEsol": 0.46, "rev-vdW-DF2": 0.36, "HSE06+D3(BJ)": 0.61}, {"member": "Ta", "note": "The surface reacts, and a lower structure may well have been missed.", "r²SCAN+rVV10": 0.05, "PBEsol": 0.05, "rev-vdW-DF2": -0.11, "HSE06+D3(BJ)": 0.16}, {"member": "Ti", "note": "In PBEsol its lone adatom is another, from a wider search. In HSE06+D3(BJ) a structure is from another search. The surface reacts, and a lower structure may well have been missed.", "r²SCAN+rVV10": 0.05, "PBEsol": -0.29, "rev-vdW-DF2": -0.06, "HSE06+D3(BJ)": 0.32}, {"member": "W", "note": "A reacted structure lies 2.3 eV lower in r²SCAN+rVV10. Its own record lists doubts.", "r²SCAN+rVV10": 1.67, "PBEsol": 2.25, "rev-vdW-DF2": 2.07, "HSE06+D3(BJ)": 1.48}, {"member": "Zn", "r²SCAN+rVV10": -0.07, "PBEsol": -0.05, "HSE06+D3(BJ)": -0.06}], "agreement": {"margin": 0.04, "all methods": {"on_each_member's_sign": {"agree": 17, "disagree": 3, "too_close_to_tell": 3}, "on_each_pair's_order": {"agree": 208, "disagree": 24, "too_close_to_tell": 21}}, "HSE06+D3(BJ) against r²SCAN+rVV10": {"on_each_member's_sign": {"agree": 19, "disagree": 1, "too_close_to_tell": 3}, "on_each_pair's_order": {"agree": 218, "disagree": 15, "too_close_to_tell": 20}, "mean_difference": -0.0517, "mean_absolute_difference_as_percent_of_the_mean_size": 19.6, "mean_absolute_difference_in_changes_between_members_as_percent_of_their_mean_size": 29.8}, "PBEsol against r²SCAN+rVV10": {"on_each_member's_sign": {"agree": 20, "disagree": 1}, "on_each_pair's_order": {"agree": 193, "disagree": 3, "too_close_to_tell": 14}, "mean_difference": 0.0624, "mean_absolute_difference_as_percent_of_the_mean_size": 22.2, "mean_absolute_difference_in_changes_between_members_as_percent_of_their_mean_size": 38.0}, "rev-vdW-DF2 against r²SCAN+rVV10": {"on_each_member's_sign": {"agree": 18, "disagree": 2, "too_close_to_tell": 1}, "on_each_pair's_order": {"agree": 191, "disagree": 3, "too_close_to_tell": 16}, "mean_difference": 0.0257, "mean_absolute_difference_as_percent_of_the_mean_size": 20.1, "mean_absolute_difference_in_changes_between_members_as_percent_of_their_mean_size": 35.1}}}, {"quantity": "energy per atom over the bulk metal, in eV", "methods_and_checks": ["Slab DFT in our DFT code, on the lowest flat and heaped clusters that a search with learned potentials and DFT found. Each semilocal method relaxed those, and any hybrid's or VASP's values are single points. A positive binding is a gain. One that breaks or much stretches a bond of the slab counts as reacted, and is used only where no other was found, or where most clusters react. A cluster is heaped if an atom sits on top of others, or stands over 1.2 Å above one and clearly further from the slab, so an upright one counts. Any other is called flat, and can be tilted, puckered or even three-dimensional. Either may be a saddle. This method missed our own marks against measurements. In r²SCAN+rVV10, dimers' binding on metals had a median error of 47% (0.09 eV; always guessing the measured median gives 34%), too strong in 6 of 14, with the right sign in 10 of 11 changes over 0.1 eV. Lone atoms' binding, nearly all on metals, had a median error of 26% (0.53 eV; always guessing the measured median gives 15%), too strong in 21 of 26, with the right sign in 48 of 62 changes over 0.1 eV. Whether the flat cluster of six is the lower gave the observed wetting in 50 of 59 pairs, and wrongly said 'wets' in 9 and 'does not wet' in 0, while guessing that metals alone are wetted gets 50. No nitride, silica or passivated face was among these. The search can miss a form's lowest cluster, and the slab, its mesh or a sheet's cell can be too small. A search of twice the effort from another seed, on 25 random pairs whose surface mostly stays intact, ended over 0.1 eV lower for 8 of 129 structures and as much higher for 1 (by at most 1.2 eV, or 11% of that one's binding against free atoms). It found 6 forms that the first hadn't, and missed 3. With a denser mesh (and a metal one layer thicker) or a wider sheet, the binding per atom of 12 clusters of four against free atoms moved by at most 0.09 eV (2%). Heaped less flat moved by at most 0.11 eV (10% of its mean size), but for one case whose new search missed the lowest heap, by 2.0 eV."], "members": [{"member": "Ag", "r²SCAN+rVV10": 1.04, "PBEsol": 1.08, "rev-vdW-DF2": 0.9}, {"member": "Au", "r²SCAN+rVV10": 1.17, "PBEsol": 1.21, "rev-vdW-DF2": 1.02}, {"member": "Co", "note": "In PBEsol and rev-vdW-DF2 its lone adatom is another, from a wider search. Its own record lists doubts.", "r²SCAN+rVV10": 1.99, "PBEsol": 2.38, "rev-vdW-DF2": 2.06}, {"member": "Cu", "r²SCAN+rVV10": 1.47, "PBEsol": 1.49, "rev-vdW-DF2": 1.22}, {"member": "Fe", "note": "A reacted structure lies 0.6 eV lower in r²SCAN+rVV10. In PBEsol and rev-vdW-DF2 its lone adatom is another, from a wider search. Its own record lists doubts.", "r²SCAN+rVV10": 1.99, "PBEsol": 2.4, "rev-vdW-DF2": 2.19}, {"member": "Ir", "note": "A reacted structure lies 1.2 eV lower in r²SCAN+rVV10. Its own record lists doubts.", "r²SCAN+rVV10": 3.51, "PBEsol": 3.89, "rev-vdW-DF2": 3.54}, {"member": "Mg", "note": "Its own record lists doubts.", "r²SCAN+rVV10": -0.31, "PBEsol": -0.39, "rev-vdW-DF2": -0.6}, {"member": "Nb", "note": "A reacted structure lies 3.0 eV lower in r²SCAN+rVV10. Its own record lists doubts.", "r²SCAN+rVV10": 2.25}, {"member": "Ni", "note": "Its own record lists doubts.", "r²SCAN+rVV10": 1.77, "PBEsol": 2.11, "rev-vdW-DF2": 1.8}, {"member": "Pd", "note": "Its own record lists doubts.", "r²SCAN+rVV10": 1.87, "PBEsol": 2.06, "rev-vdW-DF2": 1.81}, {"member": "Pt", "note": "Its own record lists doubts.", "r²SCAN+rVV10": 2.4, "PBEsol": 2.65, "rev-vdW-DF2": 2.37}, {"member": "Re", "note": "A reacted structure lies 2.6 eV lower in r²SCAN+rVV10. Its own record lists doubts.", "r²SCAN+rVV10": 4.05, "rev-vdW-DF2": 3.92}, {"member": "Rh", "note": "Its own record lists doubts.", "r²SCAN+rVV10": 2.63, "PBEsol": 3.03, "rev-vdW-DF2": 2.73}, {"member": "Ru", "note": "A reacted structure lies 0.6 eV lower in r²SCAN+rVV10. In PBEsol its lone adatom is another, from a wider search. Its own record lists doubts.", "r²SCAN+rVV10": 3.24, "PBEsol": 3.62, "rev-vdW-DF2": 3.3}, {"member": "Ta", "note": "The surface reacts, and a lower structure may well have been missed.", "r²SCAN+rVV10": -0.4, "PBEsol": -0.57, "rev-vdW-DF2": -0.89}, {"member": "Ti", "note": "In PBEsol its lone adatom is another, from a wider search. In HSE06+D3(BJ) a structure is from another search. The surface reacts, and a lower structure may well have been missed.", "r²SCAN+rVV10": -2.39, "PBEsol": -2.47, "rev-vdW-DF2": -2.89}, {"member": "W", "note": "A reacted structure lies 2.3 eV lower in r²SCAN+rVV10. Its own record lists doubts.", "r²SCAN+rVV10": 3.95, "PBEsol": 4.03, "rev-vdW-DF2": 3.68}, {"member": "Zn", "r²SCAN+rVV10": 0.66, "PBEsol": 0.73}], "agreement": {"margin": 0.04, "all methods": {"on_each_member's_sign": {"agree": 17, "disagree": 0}, "on_each_pair's_order": {"agree": 133, "disagree": 1, "too_close_to_tell": 1}}, "PBEsol against r²SCAN+rVV10": {"on_each_member's_sign": {"agree": 16, "disagree": 0}, "on_each_pair's_order": {"agree": 118, "disagree": 1, "too_close_to_tell": 1}, "mean_difference": 0.166, "mean_absolute_difference_as_percent_of_the_mean_size": 10.8, "mean_absolute_difference_in_changes_between_members_as_percent_of_their_mean_size": 12.8}, "rev-vdW-DF2 against r²SCAN+rVV10": {"on_each_member's_sign": {"agree": 16, "disagree": 0}, "on_each_pair's_order": {"agree": 118, "disagree": 0, "too_close_to_tell": 2}, "mean_difference": -0.114, "mean_absolute_difference_as_percent_of_the_mean_size": 8.2, "mean_absolute_difference_in_changes_between_members_as_percent_of_their_mean_size": 12.3}}}, {"quantity": "heaped less flat, for the whole cluster (positive if flat is lower), in eV", "methods_and_checks": ["Slab DFT in our DFT code, on the lowest flat and heaped clusters that a search with learned potentials and DFT found. Each semilocal method relaxed those, and any hybrid's or VASP's values are single points. A positive binding is a gain. One that breaks or much stretches a bond of the slab counts as reacted, and is used only where no other was found, or where most clusters react. A cluster is heaped if an atom sits on top of others, or stands over 1.2 Å above one and clearly further from the slab, so an upright one counts. Any other is called flat, and can be tilted, puckered or even three-dimensional. Either may be a saddle. This method missed our own marks against measurements. In r²SCAN+rVV10, dimers' binding on metals had a median error of 47% (0.09 eV; always guessing the measured median gives 34%), too strong in 6 of 14, with the right sign in 10 of 11 changes over 0.1 eV. Lone atoms' binding, nearly all on metals, had a median error of 26% (0.53 eV; always guessing the measured median gives 15%), too strong in 21 of 26, with the right sign in 48 of 62 changes over 0.1 eV. Whether the flat cluster of six is the lower gave the observed wetting in 50 of 59 pairs, and wrongly said 'wets' in 9 and 'does not wet' in 0, while guessing that metals alone are wetted gets 50. No nitride, silica or passivated face was among these. The search can miss a form's lowest cluster, and the slab, its mesh or a sheet's cell can be too small. A search of twice the effort from another seed, on 25 random pairs whose surface mostly stays intact, ended over 0.1 eV lower for 8 of 129 structures and as much higher for 1 (by at most 1.2 eV, or 11% of that one's binding against free atoms). It found 6 forms that the first hadn't, and missed 3. With a denser mesh (and a metal one layer thicker) or a wider sheet, the binding per atom of 12 clusters of four against free atoms moved by at most 0.09 eV (2%). Heaped less flat moved by at most 0.11 eV (10% of its mean size), but for one case whose new search missed the lowest heap, by 2.0 eV."], "members": [{"member": "Au", "r²SCAN+rVV10": 0.91, "PBEsol": 0.78, "rev-vdW-DF2": 0.73, "HSE06+D3(BJ)": 0.73}, {"member": "In", "note": "Its own record lists doubts.", "r²SCAN+rVV10": 1.28, "PBEsol": 1.07, "rev-vdW-DF2": 1.06, "HSE06+D3(BJ)": 1.36}, {"member": "Ir", "note": "A reacted structure lies 1.2 eV lower in r²SCAN+rVV10. Its own record lists doubts.", "r²SCAN+rVV10": 1.19, "PBEsol": 0.85, "rev-vdW-DF2": 0.82, "HSE06+D3(BJ)": 1.14}, {"member": "Pt", "note": "Its own record lists doubts.", "r²SCAN+rVV10": 1.06, "PBEsol": 0.91, "rev-vdW-DF2": 0.86, "HSE06+D3(BJ)": 1.06}, {"member": "Re", "note": "A reacted structure lies 2.6 eV lower in r²SCAN+rVV10. Its own record lists doubts.", "r²SCAN+rVV10": 0.84, "HSE06+D3(BJ)": 1.05}, {"member": "Zn", "r²SCAN+rVV10": 0.51, "PBEsol": 0.4, "HSE06+D3(BJ)": 0.38}], "agreement": {"margin": 0.05, "all methods": {"on_each_member's_sign": {"agree": 6, "disagree": 0}, "on_each_pair's_order": {"agree": 12, "disagree": 2, "too_close_to_tell": 1}}, "HSE06+D3(BJ) against r²SCAN+rVV10": {"on_each_member's_sign": {"agree": 6, "disagree": 0}, "on_each_pair's_order": {"agree": 13, "disagree": 1, "too_close_to_tell": 1}, "mean_difference": -0.0117, "mean_absolute_difference_as_percent_of_the_mean_size": 11.2, "mean_absolute_difference_in_changes_between_members_as_percent_of_their_mean_size": 52.1}, "PBEsol against r²SCAN+rVV10": {"on_each_member's_sign": {"agree": 5, "disagree": 0}, "on_each_pair's_order": {"agree": 9, "disagree": 1}, "mean_difference": -0.188, "mean_absolute_difference_as_percent_of_the_mean_size": 19.0, "mean_absolute_difference_in_changes_between_members_as_percent_of_their_mean_size": 29.7}, "rev-vdW-DF2 against r²SCAN+rVV10": {"on_each_member's_sign": {"agree": 4, "disagree": 0}, "on_each_pair's_order": {"agree": 5, "disagree": 0, "too_close_to_tell": 1}, "mean_difference": -0.243, "mean_absolute_difference_as_percent_of_the_mean_size": 21.8, "mean_absolute_difference_in_changes_between_members_as_percent_of_their_mean_size": 47.6}}}]}